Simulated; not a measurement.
{"formula": "Sc5Sb2P", "space_group": "Pnma", "property": "orbital make-up of the electronic states", "method": {"name": "r²SCAN, with Löwdin's projections of the states", "program": "our DFT code", "known_error": "In our tests on 61 crystals, our DFT code and VASP agreed within 0.05 eV on a centre and 1 point on a share nine times in ten, but another choice of orbitals often changes a share by 10 to 60% of itself, and typically moves a centre by 0.1 eV, or by 0.3 for an early metal's d and 0.7 for a metal's p."}, "notes": ["Our DFT code projects the states on free atoms' orbitals, made orthogonal by Löwdin's method, and our own script averages over energy, so counts and shares are approximate.", "A shell's centre is the mean energy of the middle 80% of its filled states, over all its element's atoms, and its marks are the means around their 10% and 90% points. Its count includes its share of the bonds, so a formally empty shell has one too.", "Energies are from the Fermi level, and states are counted down to −17 eV. A shell may have gaps between its marks, so its centre is a mean and needn't be a level. Weight in a distant band can pull a mark far out, and the centre too.", "Densities of states are of both spins, and are converged to about 5%, except beside narrow peaks and in dips. Those at the Fermi level are averaged over about 0.1 eV, so beside a steep edge they take in its tail.", "The rest of the states lies in shells that aren't named, such as most elements' outer s, or in no orbital, as between the atoms. Most metals' empty p shells aren't projected on, so their neighbours' counts and shares take in part of that weight.", "The d shell of Sc is wide enough to take in part of the neighbours' states, so its weight in the filled states and at the Fermi level can be too high.", "These states are calculated without spin–orbit coupling, which would split Sb 5p."], "values": {"filled_shells": {"Sc 3d": {"electrons_per_atom": 2.0, "centre_eV": -1.78, "lower_mark_eV": -5.8, "upper_mark_eV": -0.2}, "Sb 5s": {"electrons_per_atom": 1.5, "centre_eV": -10.12, "lower_mark_eV": -10.7, "upper_mark_eV": -8.7}, "Sb 5p": {"electrons_per_atom": 4.0, "centre_eV": -3.34, "lower_mark_eV": -4.9, "upper_mark_eV": -2.1}, "P 3p": {"electrons_per_atom": 4.1, "centre_eV": -3.65, "lower_mark_eV": -4.9, "upper_mark_eV": -2.6}}, "states_at_the_fermi_level_per_eV_per_atom": 0.66, "mean_states_per_eV_per_atom_in_ranges_from_the_fermi_level": {"−1.5 to 0 eV": 0.5, "−0.3 to 0 eV": 0.79, "0 to 0.3 eV": 0.69, "0 to 1.5 eV": 0.81}, "shares_at_the_fermi_level_percent": {"Sc 3d": 88, "Sb 5p": 2, "P 3p": 1, "the rest": 9}, "states_at_the_fermi_level_per_eV_per_atom_of_its_element": {"Sc 3d": 0.92, "Sb 5s": 0.004, "Sb 5p": 0.053, "P 3p": 0.049}}, "structure": {"cell": {"a": 11.174, "b": 8.357, "c": 7.393}, "sites": [["Sc", "4c", 0.0012, 0.25, 0.0399], ["Sc", "4c", 0.2064, 0.25, 0.3491], ["Sc", "4c", 0.2947, 0.25, 0.8703], ["Sc", "8d", 0.0635, 0.0518, 0.6845], ["Sb", "8d", 0.1728, 0.511, 0.0741], ["P", "4c", 0.4832, 0.25, 0.0756]], "relaxed_in": "r²SCAN", "starting_structure": "a guess, made by putting other elements into another crystal's structure, and relaxing or resizing it with learned potentials"}, "ground_state": {"method": "r²SCAN", "program": "our DFT code", "energy_above_hull_meV_per_atom": 0, "magnetic_order": "none"}, "notes_on_the_results": {"notes": ["Within 1.5 eV of the Fermi level the density of states, per eV and atom and averaged over about 0.1 eV, is highest (1.08) at +1.35 eV. Unaveraged, it is under 0.002, as in a gap or a very light band, from about −1.57 to −1.12 eV."]}, "run_times": {"this_property": ["Our DFT code, r²SCAN single point with density of states (32 atoms, 100 k-points, 432-point k-mesh for the density of states): 2.4 min on 16 vCPUs (AMD EPYC)."]}}